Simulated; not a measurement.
{"formula": "CuPt2Te4", "space_group": "Cmmm", "property": "Bader charges", "method": {"name": "r²SCAN+rVV10, with Bader's analysis of the density", "program": "our DFT code", "known_error": "In our tests on over 100 crystals, our DFT code's and VASP's mean charges of an element differed by 0.01 e in the median, and by about 0.3 e at most, in perchlorates, where our DFT code's match a calculation with all the electrons."}, "notes": ["Sites are numbered by element in the order of the structure's list, and are given only where an element's atoms differ by 0.05 e or more.", "A Bader charge is not an oxidation state: in a salt it's usually smaller, and in an alloy it also counts how the atoms share the space.", "Our own script averages the atoms' charges, and gives any maximum of the density on a bond between two like atoms of a non-metal or metalloid to those atoms.", "Electrons between the atoms, as in an electride, count as an atom's unless the density has a maximum there.", "The values leave out spin–orbit coupling.", "The remaining notes are on the crystal's structure and ground state.", "r²SCAN+rVV10 puts Cu's and Ag's filled d levels too high, so such a compound's gap is typically 0.6 to 1.1 eV too narrow, and can close."], "structure": {"cell": {"a": 7.675, "b": 11.576, "c": 7.805}, "sites": [["Cu", "4i", 0, 0.354, 0], ["Pt", "4f", 0.25, 0.25, 0.5], ["Pt", "4k", 0, 0, 0.2497], ["Te", "4g", 0.2454, 0, 0], ["Te", "4h", 0.2395, 0, 0.5], ["Te", "8n", 0, 0.2308, 0.2695]], "relaxed_in": "r²SCAN+rVV10", "starting_structure": "a guess, made by putting other elements into another crystal's structure, and relaxing or resizing it with learned potentials"}, "values": {"mean_charges_e": {"Cu": 0.19, "Pt": -0.39, "Te": 0.15}, "charges_of_unlike_sites_e": {"Te1": -0.08, "Te2": 0.28, "Te3": 0.2}, "mean_basin_volumes_Å3": {"Cu": 17.1, "Pt": 20.7, "Te": 28.7}}, "ground_state": {"method": "r²SCAN+rVV10", "program": "our DFT code", "energy_above_hull_meV_per_atom": 56, "magnetic_order": "none"}, "run_times": {"this_property": ["Our DFT code, r²SCAN+rVV10 single point with Bader charges (14 atoms, 300 k-points): 15 s on 16 vCPUs (AMD EPYC)."]}}